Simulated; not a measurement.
{"property": "local vibrational modes of a defect", "host": "α-Al₂O₃", "formula": "Al2O3", "defect": "P on a site of Al", "symbol": "P_Al", "charge": "-2", "space_group_of_the_host": "R-3c", "series": ["Local modes of an atom on a site of Al in α-Al₂O₃", "Local modes of P_Al in α-Al₂O₃, by charge", "Local modes of P_Al(-2) across hosts"], "method": "Every value is calculated by DFT, and not measured, in the plane-wave PAW program VASP 6.6.1, and is in the meta-GGA r²SCAN unless it's under another method's name. The cell has 80 sites, on the lattice of r²SCAN in our DFT code, with one mean-value k-point, a cutoff of 500 eV and the PAW files Al, O_GW_new and P_GW. Its charge has a uniform background, and its forces no correction for that. Each run began with a rough one in PBEsol, from neutral atoms, whose mismatch in charge can set off a BRMIX warning there. The form and spin that it starts from were the lowest at this charge in HSE06, in a search of many sites, shapes and spins in our DFT code, in which this charge is stable for some Fermi levels. That leaves out states whose carrier spreads into the host's bands. Such a search misses a lower form in about 4% of cases. r²SCAN relaxed that start, and moved the light atom (P#1) by ±0.02 Å along three axes. The other force constants began as the perfect supercell's in r²SCAN, with guessed springs for new bonds. Those that a local mode needs were then calculated, by further moves along it, until at least 95% of it lay along calculated moves. That analysis is by our own code. To compare methods, the screened hybrid HSE06 and the GGAs PBEsol and RPBE were each set to relax the defect in that cell, and to move one light atom there along its stiffest axis. All keep that one lattice. Each method's own would change its values. There is no dispersion term, spin–orbit coupling, temperature or zero-point expansion of the lattice.", "lab_check": "For modes of heavier atoms, r²SCAN passed a check against 45 measured lines in semiconductors, with none in an oxide. It found no mode for one. Its harmonic values of the rest were 2.0% off on average and 9% at worst, and its changes between defects in one host were 8% off, with the right sign in 269 of the 270 that were over 3%. HSE06 was about 2% off, and PBEsol and RPBE 3 to 4% too low. Over both H and heavier atoms, 45 isotope shifts were 4.6% off. Most of the measured lines were read in abstracts, reviews and tables, and no mode in a gap of the host's bands was among them.", "known_error": "In 95 defects in oxides, nitrides and other crystals with wide gaps, a cell of about twice this size changed local modes by 0.5% on average and 2.6% at most, but for one that relaxed otherwise. A 2×2×2 k-mesh changed those of about 120 defects by 0.2% on average and 3% at most. Harder PAW files at 950 eV changed 115 defects' modes by 0.5% on average and 7% at most. Moving every atom changed three defects' by at most 0.2%. A mode near a band's edge can count as local in one cell and not in another, and one can be missed if it's weakly localised, above all in a gap, or if it lies mostly on a displaced neighbour. Under 1,000 cm⁻¹ HSE06's values, which come from its forces, are now and then rough. ", "definitions": "A local mode here lies outside the perfect crystal's phonon bands (over 1% above their top, or in a gap and 2.5% clear of them), and has at least 30% of its kinetic energy on the light atoms and their neighbours. The defect's other atoms may have modes of their own, which are given apart, and only where they were calculated and lie over 2% above the bands. The point group is that of the atoms within about 3 Å of the defect, to 0.05 Å. Modes that it makes degenerate are given as one, at their mean, since the cell's shape and its k-points can split them, and can lower the point group too. Wavenumbers are harmonic unless they're called anharmonic, and are for each element's commonest isotope. Whether a mode shows in infrared absorption or Raman scattering isn't calculated. A light atom's force constants and own wavenumbers are with every other atom held, along its three principal axes, and aren't lines of a spectrum. Its quartiles are those of the wavenumbers among which its kinetic energy along that axis is shared once all atoms move. Inside the host's bands these are rough, since they rest mostly on the perfect crystal's force constants, and are no sharp lines. A small v is a vacancy.", "structure_in_r²SCAN": {"shape": "One P lies 0.85 Å from a 6-fold site of Al, with 3 O at 1.93 to 1.94 Å.", "point_group": "C3", "atoms_Å": {"P#1": "0.000 0.000 0.000", "O#2": "-0.865 1.721 0.044", "O#3": "-1.058 -1.610 0.047", "O#4": "1.932 -0.115 0.045"}, "largest_force_left_eV/Å": 0.007}, "electrons_in_r²SCAN": {"net_spin_μB": 0, "least_gap_within_one_spin_at_the_k_point_eV": 3.03, "energies_of_other_net_spins_above_it_unrelaxed_eV": {"2 μB": 2.26}}, "top_of_the_host's_phonon_bands_in_r²SCAN": "877 cm⁻¹, from the force constants of a perfect cell of 190 sites. Those lack the long-range field of the longest longitudinal optical waves, which may lie higher, or in a gap. Without that field a gap among the optical bands can also close, and a mode in it then isn't listed.", "local_modes": "In r²SCAN none was found about P#1, whose motion is shared among the host's own modes, or only weakly localised.", "light_atoms_in_r²SCAN": [{"atom": "P#1", "neighbours_Å": {"O#2": 1.927, "O#3": 1.927, "O#4": 1.936}, "principal_axes": [{"axis": "0.00 0.00 1.00", "force_constant_eV/Å²": 17.8, "own_wavenumber_cm⁻¹": 395, "quartiles_cm⁻¹": [290, 380, 470]}, {"axis": "-0.46 0.89 0.00", "force_constant_eV/Å²": 14.2, "own_wavenumber_cm⁻¹": 353, "quartiles_cm⁻¹": [230, 270, 390]}, {"axis": "0.89 0.46 0.00", "force_constant_eV/Å²": 14.2, "own_wavenumber_cm⁻¹": 353, "quartiles_cm⁻¹": [230, 270, 390]}]}], "own_wavenumber_of_P#1_along_its_stiffest_axis": {"by_method_cm⁻¹": {"r²SCAN": 395, "HSE06": 400, "PBEsol": 368, "RPBE": 378}, "methods'_range_as_%_of_their_mean": 8.2}, "bonds_by_method_Å": {"mean from P#1 to O#2, O#3 and O#4": {"r²SCAN": 1.93, "HSE06": 1.922, "PBEsol": 1.932, "RPBE": 1.929}}, "host_crystal": {"primitive_cell_Å": ["-4.7596 0.0000 0.0000", "2.3798 -4.1219 0.0000", "-2.3798 1.3740 4.3321"], "supercell_matrices": {"80 sites": [[-2, -2, 0], [-2, 0, 0], [0, 0, -2]]}}, "run_times": ["r²SCAN relaxation, force constants and local modes, in VASP, in the small cell (80 atoms): 1,385 s on 16 vCPUs (AMD EPYC).", "HSE06 relaxation and displacements, in VASP, in the small cell (80 atoms): 786 s on 16 vCPUs (Intel Xeon).", "PBEsol relaxation and displacements, in VASP, in the small cell (80 atoms): 234 s on 16 vCPUs (Intel Xeon).", "RPBE relaxation and displacements, in VASP, in the small cell (80 atoms): 356 s on 16 vCPUs (AMD EPYC).", "r²SCAN single point at another spin, in VASP, in the small cell (80 atoms): 80 s on 16 vCPUs (AMD EPYC)."]}